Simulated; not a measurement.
{"formula": "Rb2Be3S4", "space_group": "Ibam", "property": "band gap", "method": {"name": "HSE06, without phonons or spin–orbit coupling, but for the values that name the coupling", "program": "dft", "known_error": "In our tests on crystals other than halides to which it gave 4 to 6 eV, HSE06 missed 14 measured band gaps by 0.4 eV on average, nearly always too narrow, and 28 edges of absorption by as much, either way."}, "notes": ["Coordinates of k are in the reciprocal axes of the conventional cell."], "values": {"band_gap_eV": 4.35, "gap_type": "indirect", "valence_top_at": "Γ", "conduction_bottom_at": "zone-boundary point k = (0, 0, 1)", "least_direct_gap_eV": 4.38, "least_direct_gap_at": "zone-boundary point k = (0, 0, 1)", "band_gap_with_spin_orbit_eV": 4.34}, "structure": {"cell": {"a": 5.258, "b": 10.355, "c": 13.254}, "sites": [["Rb", "8j", 0.2337, 0.3784, 0], ["Be", "4a", 0, 0, 0.25], ["Be", "8g", 0, 0.2646, 0.25], ["S", "16k", 0.225, 0.1324, 0.1633]], "relaxed_in": "r²SCAN", "starting_structure": "a guess, made by putting other elements into another crystal's structure, and relaxing or resizing it with learned potentials"}, "ground_state": {"method": "r²SCAN", "program": "dft", "energy_above_hull_meV_per_atom": 0, "band_gap_eV": 3.82, "magnetic_order": "none"}, "notes_on_the_results": {"notes": ["The gap with spin–orbit coupling is HSE06's, less the 0.01 eV that the coupling takes from the gap in r²SCAN on this structure."]}, "run_times": {"this_property": ["HSE06 single point with band energies (18 atoms, 24 k-points, bands at 2 k-points): 30 s on 16 vCPUs (Intel Xeon).", "r²SCAN+SOC single point with band energies (18 atoms, 45 k-points, with a search for the band edges over many further k-points): 12 s on 16 vCPUs (Intel Xeon).", "Together these used 11 vCPU-minutes.", "Of these, the runs added for a study of the band edges with spin–orbit coupling (methods run: r²SCAN+SOC) used 3.2 vCPU-minutes.", "A calculation may also rest on runs that weren't added for it."]}}